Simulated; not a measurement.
{"formula": "Fr3Sn2Br9", "space_group": "P-3m1", "property": "relaxed structure and formation energy", "method": {"name": "r²SCAN+rVV10", "program": "dft", "known_error": "On compounds with a large volume per atom in our tests, it missed measured formation enthalpies by 0.06 eV per atom and volumes by 1.7% on average."}, "notes": ["A learned potential took the relaxation's first steps, and DFT finished it. No distortion of lower symmetry was looked for, except any that an order of spins or orbitals brings, so the crystal may be unstable against one.", "The values with spin–orbit coupling rest on a further run, with no atom moved. All the others leave it out.", "The hull is built from a list of measured and predicted phases of these elements, in the same method. Most of those were relaxed by a learned potential and then loosely by DFT, which in a few left the potential's cell as it was.", "A label such as Fr1 counts that element's sites, in the structure's order.", "Our list of phases has no other structure of this formula, so none was compared.", "Nearly all the compounds of Fr from which the hull is built are copies of like elements' compounds, so a missing competing phase is likelier than usual.", "Francium has no stable isotope, so this crystal is radioactive."], "caution": "Some of these results are doubtful; see the notes after them.", "structure": {"cell": {"a": 7.801, "c": 9.588}, "sites": [["Fr", "1a", 0, 0, 0], ["Fr", "2d", "1/3", "2/3", 0.3379], ["Sn", "2d", "1/3", "2/3", 0.8172], ["Br", "3e", 0.5, 0, 0], ["Br", "6i", 0.1688, 0.8312, 0.6677]], "relaxed_in": "r²SCAN+rVV10", "before_relaxation": {"source": "a guess, made by putting other elements into another crystal's structure, with its cell estimated from like compounds, by learned potentials and a fit to DFT's volumes", "space_group": "P-3m1", "cell": {"a": 7.91, "c": 9.757}, "sites": [["Fr", "1a", 0, 0, 0], ["Fr", "2d", "1/3", "2/3", 0.3394], ["Sn", "2d", "1/3", "2/3", 0.8167], ["Br", "3e", 0.5, 0, 0], ["Br", "6i", 0.1695, 0.8305, 0.6692]]}}, "values": {"formation_energy_eV_per_atom": -1.39, "energy_above_hull_meV_per_atom": 10, "band_gap_eV": 0.0, "states_at_fermi_level_per_eV_per_atom": 0.02, "unenhanced_sommerfeld_coefficient_mJ_per_K2_per_mol_of_atoms": 0.06, "density_g_per_cm3": 5.34, "volume_Å3_per_atom": 36.1, "magnetic_order": "none", "formation_energy_with_spin_orbit_eV_per_atom": -1.385, "band_gap_with_spin_orbit_eV": 0.0, "states_at_fermi_level_with_spin_orbit_per_eV_per_atom": 0.02, "dimensions_of_bonding": 3, "is_polar": false, "nearest_neighbours_Å": {"Sn–Br": 2.65, "Fr–Br": 3.87}, "neighbours": {"Fr1": "12 Br (6 at 3.90 and 6 at 3.92 Å) [FrBr₁₂ cuboctahedron]", "Fr2": "12 Br (3 at 3.87, 6 at 3.90 and 3 at 3.95 Å) [FrBr₁₂ cuboctahedron]", "Sn": "6 Br (3 at 2.65 and 3 at 2.85 Å) [SnBr₆ octahedron, angles 86 to 93°]", "Br1": "2 Sn at 2.85 Å (180° apart) and 4 Fr (2 at 3.90 and 2 at 3.95 Å)", "Br2": "1 Sn at 2.65 Å and 4 Fr (1 at 3.87, 2 at 3.90 and 1 at 3.92 Å)"}, "lowest_mixture_of_other_formulas": [{"formula": "Fr2SnBr6", "space_group": "Fm-3m", "share_of_atoms": 0.643, "formation_energy_eV_per_atom": -1.433, "structure_is_by_analogy": true}, {"formula": "FrSnBr3", "space_group": "Pm-3m", "share_of_atoms": 0.357, "formation_energy_eV_per_atom": -1.34, "structure_is_by_analogy": true}], "energy_above_that_mixture_meV_per_atom": 10}, "notes_on_the_results": {"notes": ["The states at the Fermi level are averaged over about 0.1 eV. Its bands overlap so little that this average may be what gives it most of them, so they and the Sommerfeld coefficient are only rough.", "Through its 6 Br, Sn shares corners with 3 Sn (Sn–Br–Sn 180°). That count leaves out Fr.", "The formation energy is relative to bcc Fr (a calculated form, as the solid has never been made), grey Sn and solid Br₂.", "The relaxed crystal is itself among the listed phases, one built by analogy with a form of Cs₃Sn₂Br₉.", "No moments survive from a start with parallel spins.", "It has no gap, as the valence and conduction bands overlap, by at least 0.06 eV.", "With spin–orbit coupling it has no gap, as the valence and conduction bands overlap by at least 0.05 eV. Without it there is none, as they overlap by at least 0.06 eV. The two overlaps come from different k-points, so a change in them needn't all be the coupling's.", "Its bands, in r²SCAN+rVV10, touch or overlap only slightly, and that functional can close a real gap."]}, "run_times": {"relaxation_and_ground_state": ["The learned potential PET-MAD, first guess at the structure, which DFT may not use (14 atoms): 10 s on 4 vCPUs (AMD EPYC).", "r²SCAN+rVV10 single point, 3 runs (14 atoms): from 21 s (36 k-points, light settings) to 1.9 min (18 k-points, spin-polarised) on 4 vCPUs (Intel Xeon), summing to 2.8 min.", "r²SCAN+rVV10 relaxation, 2 runs (14 atoms, 100 k-points): 28 s (2 steps) and 79 s (7 steps) on 16 vCPUs (Intel Xeon).", "r²SCAN+rVV10 single point with band energies, 3 runs (14 atoms, 4×4×4 k-mesh): from 18 s (bands at 16 k-points) to 59 s (bands at 199 k-points) on 16 vCPUs (Intel Xeon), summing to 1.7 min.", "r²SCAN+rVV10 single point with density of states (14 atoms, 36 k-points, 288-point k-mesh for the density of states): 23 s on 16 vCPUs (Intel Xeon).", "r²SCAN+rVV10+SOC single point with density of states (14 atoms, 36 k-points, 288-point k-mesh for the density of states): 4.2 min on 16 vCPUs (Intel Xeon).", "r²SCAN+rVV10+SOC single point with band energies (14 atoms, 36 k-points, bands at 9 k-points): 38 s on 16 vCPUs (AMD EPYC).", "Together these used 2.5 vCPU-hours."]}}